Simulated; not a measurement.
{"formula": "Fr2Hg3I8", "space_group": "Cm", "property": "Bader charges", "method": {"name": "r²SCAN+rVV10, with Bader's analysis of the density", "program": "our DFT code", "known_error": "In our tests on over 100 crystals, our DFT code's and VASP's mean charges of an element differed by 0.01 e in the median, and by about 0.3 e at most, in perchlorates, where our DFT code's match a calculation with all the electrons."}, "notes": ["Sites are numbered by element in the order of the structure's list, and are given only where an element's atoms differ by 0.05 e or more.", "A Bader charge is not an oxidation state: in a salt it's usually smaller, and in an alloy it also counts how the atoms share the space.", "Our own script averages the atoms' charges, and gives any maximum of the density on a bond between two like atoms of a non-metal or metalloid to those atoms.", "The values leave out spin–orbit coupling.", "The remaining notes are on the crystal's structure and ground state.", "Nearly all the compounds of Fr from which the hull is built are copies of like elements' compounds, so a missing competing phase is likelier than usual.", "The gap of a halide in r²SCAN+rVV10 is typically 25 to 35% too narrow, by our tests.", "With spin–orbit coupling a gap in r²SCAN+rVV10 is usually too narrow, so it needn't be nearer the real one than the gap without."], "caution": "The crystal's structure or ground state is in some doubt; see the notes after the results.", "structure": {"cell": {"a": 7.395, "b": 22.004, "c": 7.645, "beta": 109.9}, "sites": [["Fr", "4b", 0, 0.1258, 0], ["Hg", "2a", 0.2719, 0, 0.5877], ["Hg", "4b", 0.3928, 0.1951, 0.6536], ["I", "2a", 0.3722, 0, 0.965], ["I", "2a", 0.9137, 0, 0.3268], ["I", "4b", 0.5044, 0.0954, 0.4863], ["I", "4b", 0.4786, 0.3068, 0.5004], ["I", "4b", 0.5138, 0.1958, 1.033]], "relaxed_in": "r²SCAN+rVV10", "starting_structure": "a guess, made by putting other elements into another crystal's structure, with its cell estimated from like compounds, by learned potentials and a fit to DFT's volumes"}, "values": {"mean_charges_e": {"Fr": 0.84, "Hg": 0.41, "I": -0.36}, "charges_of_unlike_sites_e": {"I1": -0.41, "I2": -0.39, "I3": -0.31, "I4": -0.34, "I5": -0.41}, "mean_basin_volumes_Å3": {"Fr": 45.9, "Hg": 28.0, "I": 49.6}}, "ground_state": {"method": "r²SCAN+rVV10", "program": "our DFT code", "energy_above_hull_meV_per_atom": 1, "magnetic_order": "none"}, "notes_on_the_results": {"notes": ["The basins leave out 2% of the cell, where the density is under 0.001 electrons per bohr³.", "The remaining notes are on the crystal's structure and ground state.", "The crystal's relaxation moved far from the starting structure."]}, "run_times": {"this_property": ["Our DFT code, r²SCAN+rVV10 single point with Bader charges (13 atoms, 75 k-points): 59 s on 16 vCPUs (Intel Xeon)."]}}